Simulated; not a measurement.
{"material": "P2/c InNbO₄(010) on R-3c AlF₃(01-12)", "family": "junctions of semiconductors and insulators", "design": {"substrate": "AlF3", "film": "InNbO4", "fit": 1}, "method": "One abrupt interface between two stoichiometric slabs in vacuum, at 0 K, with the film strained to the substrate. Indices are on the axes of each space group's standard setting. Each crystal was relaxed beforehand in r²SCAN+rVV10 in VASP. The learned potential PET-MAD ranked its faces and endings, and with D3 chose the arrangement, and but for magnetic metals and some other magnets set the film's thinning and inner displacements and each slab's far face, which DFT holds as they are. r²SCAN+rVV10 in our DFT code (PAW, 480 eV, dipole correction) relaxed up to 6 Å on each side of the interface, and the same atoms of each slab alone, for up to three pairs of endings. The values are those of the pair with the highest work of separation less the cost of its two cuts, which is the potential's less what the bare slabs gain in DFT. Band edges are those of the unstrained bulk crystals in HSE06, plus any spin–orbit shift from r²SCAN in VASP, lined up by the atoms' potentials in each slab's middle, and followed to the interface along any field there.", "check_against_measurements": {"summary": "The valence offsets were compared with published measurements on 103 pairs, whatever face was measured, and the conduction offsets on 40, many of them derived from measured gaps. They were 0.91 and 0.93 eV off (root mean square). Half of the valence offsets were within 0.38 eV, but 19 missed by over 1 eV, and the worst by 3.9 eV. Sorted afterwards, those with a face that is said to be made neutral by a partly filled plane, or with a warning of a field, did no better than predicting no change, and those with a gap of over 6 eV were about 1.2 eV off. The work and the dipole are unchecked. About a fifth of the library was added after this comparison: most of its magnets, ordered alloys and semimetals, every crystal of over 24 atoms, and those with Pr, Nd or a noble gas.", "properties": {"valence offset": {"bar": "missed, with a mean error in a change of 0.92 eV, against a bar of 0.35 and 1.76 for predicting no change", "least_change_taken_as_resolved": "0.95 eV"}, "conduction offset": {"bar": "missed, with a mean error in a change of 0.70 eV, against a bar of 0.35 and 1.42 for predicting no change", "least_change_taken_as_resolved": "0.95 eV"}}}, "known_limit": "Our DFT code often warns that a k-mesh, which is shifted off Γ, lacks the crystal's symmetry. For 107 bulk crystals with that warning, the HSE06 gaps were within 0.1 eV of VASP's. Its effect on the slabs is untested.", "warnings": ["Nothing tests how far the two crystals would react in time, or whether this interface could be grown. Other faces, endings or oxygen contents can give very different values."], "caution": "Some of these results are doubtful; see the notes after them.", "substrate": {"formula": "AlF3", "space_group": "R-3c", "lattice_lengths_A": [4.795, 4.795, 12.48], "face": "(01-12)", "cells_in_the_ending": 1, "outer_planes_before_relaxing": "F, F₂ at 1.4 Å, Al₂ at 1.7 Å, F₂ at 2.1 Å (the cut goes through a plane of F₂, and leaves it partly filled, with F)", "on_the_relaxed_bare_face": "each element's outermost atom lies at a depth of 0.0 Å for F and 1.6 Å for Al", "hse06_gap_eV": 10.75, "r2scan_rvv10_gap_without_spin_orbit_coupling_eV": 9.22, "spin_orbit_coupling_included": false, "bare_ionisation_energy_eV": 13.55, "bare_electron_affinity_eV": 2.81}, "film": {"formula": "InNbO4", "space_group": "P2/c", "lattice_lengths_A": [4.849, 5.783, 5.146], "face": "(010)", "cells_in_the_ending": 1, "outer_planes_before_relaxing": "O₂, In at 0.4 Å, Nb at 1.2 Å, O₂ at 1.6 Å", "on_the_relaxed_bare_face": "each element's outermost atom lies at a depth of 0.0 Å for O, 0.5 Å for In and 1.1 Å for Nb", "note": "The lattice lengths are the unstrained crystal's, and the bare levels the strained film's.", "hse06_gap_eV": 4.87, "r2scan_rvv10_gap_without_spin_orbit_coupling_eV": 3.82, "spin_orbit_coupling_included": true, "bare_ionisation_energy_eV": 7.9, "bare_electron_affinity_eV": 3.03}, "fit": "1 cell of InNbO₄(010) on 1 of AlF₃(01-12), with [100] along [2-1-10], in 24.0 Å² and 96 atoms; the film is strained by −0.8% and −3.2% in the plane and +2.3% along its normal", "values": {"valence_offset_eV": 2.66, "conduction_offset_eV": -3.22, "work_of_separation_J_per_m2": 0.91, "shortest_distance_across_A": 2.01, "interface_dipole_eV": -3.0, "alignment": "straddling (type I), with the lower conduction edge in InNbO₄ and the higher valence edge in InNbO₄"}, "standard_errors": {}, "definitions": {"valence_offset_eV": "The film's valence edge less the substrate's.", "conduction_offset_eV": "The film's conduction edge less the substrate's.", "work_of_separation_J_per_m2": "The energy to part the interface into two relaxed slabs, with the film still strained.", "shortest_distance_across_A": "The shortest distance between an atom of the substrate and one of the film.", "interface_dipole_eV": "How far joining raises the film's levels against the substrate's, from where a common vacuum level puts them."}, "search": ["the learned potential PET-MAD, with D3's dispersion, relaxed 32 placings, and has a work of separation of 0.88 J/m² for this one", "AlF₃ ends, before relaxing and in one cell of its face, in F, F₂ at 1.4 Å, Al₂ at 1.7 Å, F₂ at 2.1 Å (the cut goes through a plane of F₂, and leaves it partly filled, with F)", "InNbO₄ ends, before relaxing and in one cell of its face, in O₂, In at 0.4 Å, Nb at 1.2 Å, O₂ at 1.6 Å"], "other_endings": [], "bonding": "shortest distance across 2.01 Å (O–Al, the film's atom first); contacts within 1.17 times their covalent radii and 0.7 Å of both atoms' shortest: O–Al 4.2 per nm² at 2.01 Å, In–F 4.2 per nm² at 2.08 Å", "structure": {"cell_A": [[4.795, 0.0, 0.0], [0.0, 4.997, 0.0], [0.0, 0.0, 57.6]], "symbols": "F F F Al Al F F F F F F Al Al F F F F F F Al Al F F F F F F Al Al F F F F F F Al Al F F F F F F Al Al F F F O O In Nb O O O O Nb In O O O O In Nb O O O O Nb In O O O O In Nb O O O O Nb In O O O O In Nb O O O O Nb In O O", "substrate_atoms": 48, "positions_from_the_learned_potential_A": [[4.31, 1.12, 6.96], [1.52, 2.05, 8.34], [1.11, 4.5, 8.28], [0.03, 0.99, 8.54], [2.39, 3.46, 8.89], [3.43, 4.88, 9.0], [3.85, 2.48, 9.05], [1.85, 3.39, 10.53], [0.47, 0.88, 10.39], [3.83, 4.3, 11.83], [3.35, 1.81, 11.83], [2.4, 3.29, 12.23], [0.01, 0.79, 12.15], [0.96, 2.27, 12.55], [1.44, 4.77, 12.55], [4.31, 0.69, 13.93], [2.88, 3.19, 13.93], [1.44, 1.61, 15.31], [0.96, 4.11, 15.31], [4.8, 0.59, 15.66], [2.4, 3.09, 15.66], [3.35, 4.57, 16.01], [3.84, 2.07, 16.01], [1.91, 2.99, 17.38], [0.48, 0.49, 17.38], [3.84, 3.91, 18.76], [3.35, 1.41, 18.76], [2.4, 2.89, 19.11], [4.8, 0.4, 19.11], [0.96, 1.88, 19.46], [1.44, 4.38, 19.46], [4.31, 0.3, 20.84], [2.88, 2.8, 20.84], [1.44, 1.21, 22.2], [0.94, 3.7, 22.22], [4.79, 0.19, 22.6], [2.38, 2.69, 22.56], [3.33, 4.18, 22.92], [3.83, 1.68, 22.93], [1.84, 2.56, 24.27], [0.52, 0.11, 24.33], [3.81, 3.54, 25.5], [3.35, 0.96, 25.56], [2.43, 2.47, 25.94], [4.74, 4.95, 26.11], [1.05, 1.36, 26.49], [1.4, 3.9, 26.39], [3.33, 2.35, 27.45], [3.73, 2.29, 50.64], [1.22, 0.38, 50.64], [2.48, 3.84, 50.09], [0.08, 1.33, 49.51], [3.82, 4.81, 48.92], [1.15, 2.85, 48.92], [1.14, 0.38, 47.8], [3.82, 2.28, 47.81], [0.09, 3.83, 47.27], [2.49, 1.33, 46.5], [1.32, 3.07, 46.1], [3.65, 4.6, 46.09], [3.65, 2.09, 44.74], [1.32, 0.57, 44.73], [2.48, 3.83, 44.36], [0.09, 1.33, 43.53], [3.83, 4.75, 43.04], [1.14, 2.91, 43.05], [1.14, 0.41, 41.89], [3.83, 2.25, 41.89], [0.09, 3.83, 41.41], [2.49, 1.33, 40.58], [1.32, 3.07, 40.21], [3.65, 4.59, 40.2], [3.65, 2.09, 38.82], [1.32, 0.57, 38.82], [2.48, 3.83, 38.45], [0.09, 1.33, 37.62], [3.83, 4.75, 37.13], [1.14, 2.91, 37.13], [1.14, 0.41, 35.98], [3.83, 2.25, 35.98], [0.09, 3.83, 35.49], [2.49, 1.33, 34.67], [1.32, 3.07, 34.29], [3.65, 4.59, 34.29], [3.63, 2.08, 32.95], [1.31, 0.55, 32.92], [2.52, 3.84, 32.52], [0.09, 1.35, 31.75], [3.74, 4.85, 31.1], [1.08, 2.93, 31.33], [1.16, 0.35, 30.11], [3.77, 2.35, 30.19], [0.11, 3.78, 29.54], [2.66, 1.11, 28.98], [1.29, 2.78, 28.71], [4.11, 4.81, 28.01]], "relaxed_positions_A": [[4.31, 1.12, 6.96], [1.52, 2.05, 8.34], [1.11, 4.5, 8.28], [0.03, 0.99, 8.54], [2.39, 3.46, 8.89], [3.43, 4.88, 9.0], [3.85, 2.48, 9.05], [1.85, 3.39, 10.53], [0.47, 0.88, 10.39], [3.83, 4.3, 11.83], [3.35, 1.81, 11.83], [2.4, 3.29, 12.23], [0.01, 0.79, 12.15], [0.96, 2.27, 12.55], [1.44, 4.77, 12.55], [4.31, 0.69, 13.93], [2.88, 3.19, 13.93], [1.44, 1.61, 15.31], [0.96, 4.11, 15.31], [4.8, 0.59, 15.66], [2.4, 3.09, 15.66], [3.35, 4.57, 16.01], [3.84, 2.07, 16.01], [1.91, 2.99, 17.38], [0.48, 0.49, 17.38], [3.84, 3.91, 18.76], [3.35, 1.41, 18.76], [2.4, 2.89, 19.11], [4.8, 0.4, 19.11], [0.96, 1.88, 19.46], [1.44, 4.38, 19.46], [4.31, 0.3, 20.84], [2.88, 2.8, 20.84], [1.44, 1.21, 22.2], [0.94, 3.71, 22.22], [4.79, 0.2, 22.59], [2.39, 2.69, 22.55], [3.34, 4.18, 22.92], [3.83, 1.68, 22.93], [1.84, 2.57, 24.27], [0.52, 0.12, 24.33], [3.82, 3.54, 25.51], [3.36, 0.97, 25.56], [2.43, 2.48, 25.93], [4.75, 4.96, 26.09], [1.06, 1.37, 26.48], [1.41, 3.91, 26.38], [3.32, 2.36, 27.46], [3.72, 2.27, 50.65], [1.21, 0.35, 50.65], [2.47, 3.81, 50.09], [0.07, 1.31, 49.51], [3.81, 4.79, 48.92], [1.14, 2.82, 48.92], [1.13, 0.36, 47.8], [3.81, 2.26, 47.81], [0.08, 3.81, 47.28], [2.47, 1.31, 46.51], [1.31, 3.04, 46.1], [3.64, 4.57, 46.1], [3.64, 2.07, 44.74], [1.31, 0.55, 44.74], [2.47, 3.81, 44.36], [0.08, 1.31, 43.54], [3.82, 4.73, 43.05], [1.13, 2.89, 43.05], [1.13, 0.39, 41.89], [3.82, 2.23, 41.9], [0.08, 3.81, 41.41], [2.48, 1.31, 40.58], [1.31, 3.05, 40.21], [3.64, 4.57, 40.21], [3.64, 2.07, 38.82], [1.31, 0.55, 38.82], [2.47, 3.81, 38.45], [0.08, 1.31, 37.62], [3.82, 4.73, 37.13], [1.13, 2.89, 37.13], [1.13, 0.39, 35.98], [3.82, 2.23, 35.98], [0.08, 3.81, 35.49], [2.48, 1.31, 34.67], [1.31, 3.05, 34.29], [3.64, 4.57, 34.29], [3.63, 2.06, 32.95], [1.3, 0.53, 32.92], [2.52, 3.82, 32.51], [0.09, 1.34, 31.75], [3.72, 4.84, 31.09], [1.06, 2.92, 31.33], [1.14, 0.33, 30.11], [3.75, 2.35, 30.19], [0.08, 3.78, 29.52], [2.65, 1.11, 28.98], [1.28, 2.77, 28.71], [4.11, 4.82, 28.0]], "largest_force_eV_per_A": 0.018}, "notes_on_the_results": {"warnings": ["AlF₃'s bare levels, and so the dipole, are those of its partly filled plane, and may be far from a real surface's. So may the line-up, where the crystals hardly bond."]}, "run_times": ["structure search with the learned potential PET-MAD and D3 (96 atoms): 345 s on 16 vCPUs (AMD EPYC).", "r²SCAN+rVV10 potentials and edges of a bulk crystal in our DFT code, 2 runs (8 to 12 atoms): 7 to 9 s each on 16 vCPUs (AMD EPYC).", "HSE06 band edges of a bulk crystal in our DFT code, 2 runs (8 to 12 atoms): 10 s each on 16 vCPUs (AMD EPYC, Intel Xeon).", "r²SCAN+rVV10 relaxation of a slab in our DFT code, 3 runs (48 to 96 atoms): 76 to 326 s each on 16 vCPUs (AMD EPYC, Intel Xeon).", "r²SCAN+rVV10 single point of a slab in our DFT code, 3 runs (48 to 96 atoms): 38 to 103 s each on 16 vCPUs (AMD EPYC, Intel Xeon)."]}